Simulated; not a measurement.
{"formula": "Y2Pt5Ga4", "space_group": "Fmmm", "property": "orbital make-up of the electronic states", "method": {"name": "r²SCAN, with Löwdin's projections of the states", "program": "our DFT code", "known_error": "In our tests on 61 crystals, our DFT code and VASP agreed within 0.05 eV on a centre and 1 point on a share nine times in ten, but another choice of orbitals often changes a share by 10 to 60% of itself, and typically moves a centre by 0.1 eV, or by 0.3 for an early metal's d and 0.7 for a metal's p."}, "notes": ["Our DFT code projects the states on free atoms' orbitals, made orthogonal by Löwdin's method, and our own script averages over energy, so counts and shares are approximate.", "A shell's centre is the mean energy of the middle 80% of its filled states, over all its element's atoms, and its marks are the means around their 10% and 90% points. Its count includes its share of the bonds, so a formally empty shell has one too.", "Energies are from the Fermi level, and states are counted down to −12 eV, or −17 for Y 4d, Ga 4s and Ga 4p. A shell may have gaps between its marks, so its centre is a mean and needn't be a level. Weight in a distant band can pull a mark far out, and the centre too.", "Densities of states are of both spins, and are converged to about 5%, except beside narrow peaks and in dips. Those at the Fermi level are averaged over about 0.1 eV, so beside a steep edge they take in its tail.", "The rest of the states lies in shells that aren't named, such as most elements' outer s, or in no orbital, as between the atoms. Most metals' empty p shells aren't projected on, so their neighbours' counts and shares take in part of that weight.", "The d shell of Y is wide enough to take in part of the neighbours' states, so its weight in the filled states and at the Fermi level can be too high.", "These states are calculated without spin–orbit coupling, which would split Pt 5d."], "values": {"filled_shells": {"Y 4d": {"electrons_per_atom": 1.9, "centre_eV": -3.03, "lower_mark_eV": -7.4, "upper_mark_eV": -0.4}, "Pt 5d": {"electrons_per_atom": 8.9, "centre_eV": -4.04, "lower_mark_eV": -6.2, "upper_mark_eV": -2.2}, "Ga 4s": {"electrons_per_atom": 1.2, "centre_eV": -7.5, "lower_mark_eV": -10.0, "upper_mark_eV": -2.2}, "Ga 4p": {"electrons_per_atom": 2.3, "centre_eV": -4.03, "lower_mark_eV": -7.7, "upper_mark_eV": -0.8}}, "states_at_the_fermi_level_per_eV_per_atom": 0.39, "mean_states_per_eV_per_atom_in_ranges_from_the_fermi_level": {"−1.5 to 0 eV": 0.34, "−0.3 to 0 eV": 0.33, "0 to 0.3 eV": 0.52, "0 to 1.5 eV": 0.55}, "shares_at_the_fermi_level_percent": {"Ga 4p": 31, "Y 4d": 30, "Pt 5d": 25, "Ga 4s": 3, "the rest": 12}, "states_at_the_fermi_level_per_eV_per_atom_of_its_element": {"Y 4d": 0.64, "Pt 5d": 0.21, "Ga 4s": 0.037, "Ga 4p": 0.33}}, "structure": {"cell": {"a": 5.568, "b": 9.423, "c": 15.458}, "sites": [["Y", "8i", 0, 0, 0.3755], ["Pt", "4a", 0, 0, 0], ["Pt", "8e", 0.25, 0.25, 0], ["Pt", "8f", 0.25, 0.25, 0.25], ["Ga", "16m", 0, 0.1555, 0.1309]], "relaxed_in": "r²SCAN", "starting_structure": "a guess, made by putting other elements into a known structure and scaling its cell"}, "ground_state": {"method": "r²SCAN", "program": "our DFT code", "energy_above_hull_meV_per_atom": 110, "magnetic_order": "none"}, "notes_on_the_results": {"notes": ["Within 1.5 eV of the Fermi level the density of states, per eV and atom and averaged over about 0.1 eV, is highest (0.75) at +0.75 eV. It stays above half of that from −0.03 to +1.38 eV. Within 1.5 eV of the Fermi level it is lowest (0.28) at −1.20 eV."]}, "run_times": {"this_property": ["Our DFT code, r²SCAN single point with density of states (11 atoms, 8×8×8 k-mesh, 14×14×14 k-mesh for the density of states): 44 s on 16 vCPUs (AMD EPYC)."]}}